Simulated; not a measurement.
{"formula": "HfGe(BO3)2", "space_group": "R-3", "property": "band gap", "method": {"name": "HSE06, without phonons or spin–orbit coupling, but for the values that name the coupling", "program": "dft"}, "notes": ["HSE06's band edges were sought on its k-mesh, at points where the ground state's bands lie at or near their edges, and where its own levels pointed to a narrower gap. So a place that symmetry doesn't fix is usually taken from those bands, and is only rough.", "The change that spin–orbit coupling makes to the gap is from HSE06 made self-consistent with it.", "Coordinates of k are in the reciprocal axes of the conventional cell."], "values": {"band_gap_eV": 4.96, "gap_type": "indirect", "valence_top_at": "near k = (0.22, 0.13, 0.56)", "conduction_bottom_at": "zone-boundary point k = (0.5, 0, 0.5)", "least_direct_gap_eV": 5.05, "least_direct_gap_at": "near k = (0.36, 0.08, 0.62)", "band_gap_with_spin_orbit_eV": 4.94, "least_direct_gap_with_spin_orbit_eV": 5.03}, "structure": {"cell": {"a": 4.923, "c": 15.9}, "sites": [["Ge", "3a", 0, 0, 0], ["Hf", "3b", 0, 0, 0.5], ["B", "6c", 0, 0, 0.2444], ["O", "18f", 0.0383, 0.4058, 0.9108]], "relaxed_in": "r²SCAN", "starting_structure": "a guess, made by putting other elements into a known structure and scaling its cell"}, "ground_state": {"method": "r²SCAN", "program": "dft", "energy_above_hull_meV_per_atom": 149, "band_gap_eV": 4.03, "band_gap_with_spin_orbit_eV": 4.01, "magnetic_order": "none"}, "notes_on_the_results": {"on_the_method": {"known_error": "In our tests on crystals other than halides to which it gave 4 to 6 eV, HSE06 missed 14 measured band gaps by 0.4 eV on average, nearly always too narrow, and 28 edges of absorption by as much, either way."}}, "run_times": {"this_property": ["HSE06 single point with band energies, 2 runs (10 atoms): 12 s (4×4×4 k-mesh, bands at 2 k-points) and 13 s (50 k-points, bands at 3 k-points) on 16 vCPUs (AMD EPYC).", "HSE06+SOC single point with band energies (10 atoms, 50 k-points, bands at 3 k-points): 69 s on 16 vCPUs (AMD EPYC).", "Together these used 25 vCPU-minutes."]}}